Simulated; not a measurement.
{"series": "Pairs of Be on a site of Ga with a defect on a site of As in In0.5Ga0.5As ordered in (001) planes, at the charge 0", "what_changes": "the partner", "about": "These values are gathered from the members' own records, and the series may have further members that aren't given here. A pair of members is compared in the methods that have both. The methods disagree on it if two put it in opposite orders, each by more than any stated margin, and it's otherwise too close to tell if one is within that margin. Signs are counted likewise. A percentage is null where the mean size is within the margin. Agreement between methods doesn't show that they're right.", "quantities": [{"quantity": "the relaxation volume, in Å³", "methods_and_checks": ["Plane-wave PAW DFT, from supercells' stresses, with each method on its own lattice. Against measurements, and as a share of their mean size, HSE06 missed the volumes of 12 dopants in Si, Ge, GaAs and diamond by 20% on average, the pressure shifts of 16 levels in Si, Ge, GaAs and InP by 19%, and the traceless dipoles of 6 defects in Si and diamond by 26%, with every clear sign right. Most of those levels' shifts are largely the band's own. No other host was checked, and so no oxide or nitride."], "members": [{"member": "S on a site of As", "HSE06": -18.2, "DD-r²SCAN": -17.0, "r²SCAN": -17.4}, {"member": "Te on a site of As", "HSE06": -1.2, "DD-r²SCAN": 0.0, "r²SCAN": -0.1}, {"member": "a vacancy of As", "HSE06": -21.7, "DD-r²SCAN": -21.6, "r²SCAN": -22.0}], "agreement": {"margin": 0.7, "all methods": {"on_each_member's_sign": {"agree": 2, "disagree": 0, "too_close_to_tell": 1}, "on_each_pair's_order": {"agree": 3, "disagree": 0}}, "DD-r²SCAN against HSE06": {"on_each_member's_sign": {"agree": 2, "disagree": 0, "too_close_to_tell": 1}, "on_each_pair's_order": {"agree": 3, "disagree": 0}, "mean_difference": 0.833, "mean_absolute_difference_as_percent_of_the_mean_size": 6.1, "mean_absolute_difference_in_changes_between_members_as_percent_of_their_mean_size": 5.4}, "r²SCAN against HSE06": {"on_each_member's_sign": {"agree": 2, "disagree": 0, "too_close_to_tell": 1}, "on_each_pair's_order": {"agree": 3, "disagree": 0}, "mean_difference": 0.533, "mean_absolute_difference_as_percent_of_the_mean_size": 5.4, "mean_absolute_difference_in_changes_between_members_as_percent_of_their_mean_size": 6.8}}}]}